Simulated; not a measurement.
{"material": "R-3m NaHoS₂(0001) on R-3m RbErO₂(0001)", "family": "junctions of semiconductors and insulators", "design": {"substrate": "RbErO2", "film": "NaHoS2", "fit": 1}, "method": "One abrupt interface between two stoichiometric slabs in vacuum, at 0 K, with the film strained to the substrate. Indices are on the axes of each space group's standard setting. Each crystal was relaxed beforehand in r²SCAN+rVV10 in VASP. The learned potential PET-MAD ranked its faces and endings, and with D3 chose the arrangement, and but for magnetic metals and some other magnets set the film's thinning and inner displacements and each slab's far face, which DFT holds as they are. r²SCAN+rVV10 in our DFT code (PAW, 480 eV, dipole correction) relaxed up to 6 Å on each side of the interface, and the same atoms of each slab alone, for up to three pairs of endings. The values are those of the pair with the highest work of separation less the cost of its two cuts, which is the potential's less what the bare slabs gain in DFT. Band edges are those of the unstrained bulk crystals in HSE06, plus any spin–orbit shift from r²SCAN in VASP, lined up by the atoms' potentials in each slab's middle, and followed to the interface along any field there.", "check_against_measurements": {"summary": "The valence offsets were compared with published measurements on 103 pairs, whatever face was measured, and the conduction offsets on 40, many of them derived from measured gaps. They were 0.91 and 0.93 eV off (root mean square). Half of the valence offsets were within 0.38 eV, but 19 missed by over 1 eV, and the worst by 3.9 eV. Sorted afterwards, those with a face that is said to be made neutral by a partly filled plane, or with a warning of a field, did no better than predicting no change, and those with a gap of over 6 eV were about 1.2 eV off. The work and the dipole are unchecked. About a fifth of the library was added after this comparison: most of its magnets, ordered alloys and semimetals, every crystal of over 24 atoms, and those with Pr, Nd or a noble gas.", "properties": {"valence offset": {"bar": "missed, with a mean error in a change of 0.92 eV, against a bar of 0.35 and 1.76 for predicting no change", "least_change_taken_as_resolved": "0.95 eV"}, "conduction offset": {"bar": "missed, with a mean error in a change of 0.70 eV, against a bar of 0.35 and 1.42 for predicting no change", "least_change_taken_as_resolved": "0.95 eV"}}}, "known_limit": "Where our DFT code holds a lanthanide's 4f shell in the core, it uses pslibrary's PAW files with an added f projector. That projector was set by agreement with VASP, so a repeat in VASP isn't wholly independent.", "warnings": ["The 4f electrons of Ho and Er are held in the core, as for a trivalent atom, by pslibrary's PAW files with an added f projector that was set by agreement with VASP.", "Nothing tests how far the two crystals would react in time, or whether this interface could be grown. Other faces, endings or oxygen contents can give very different values."], "caution": "Some of these results are doubtful; see the notes after them.", "substrate": {"formula": "RbErO2", "space_group": "R-3m", "lattice_lengths_A": [3.425, 3.425, 19.4], "face": "(0001)", "cells_in_the_ending": 2, "outer_planes_before_relaxing": "Rb, O₂ at 2.1 Å", "on_the_relaxed_bare_face": "each element's outermost atom lies at a depth of 0.0 Å for Rb, 1.8 Å for O and 2.9 Å for Er", "hse06_gap_eV": 5.09, "r2scan_rvv10_gap_without_spin_orbit_coupling_eV": 4.09, "spin_orbit_coupling_included": true, "bare_ionisation_energy_eV": 2.19, "bare_electron_affinity_eV": -2.9}, "film": {"formula": "NaHoS2", "space_group": "R-3m", "lattice_lengths_A": [3.932, 3.932, 19.651], "face": "(0001)", "cells_in_the_ending": 2, "outer_planes_before_relaxing": "Na, S₂ at 1.8 Å", "on_the_relaxed_bare_face": "each element's outermost atom lies at a depth of 0.0 Å for Na, 1.4 Å for S and 2.9 Å for Ho", "note": "The lattice lengths are the unstrained crystal's, and the bare levels the strained film's.", "hse06_gap_eV": 3.11, "r2scan_rvv10_gap_without_spin_orbit_coupling_eV": 2.61, "spin_orbit_coupling_included": true, "bare_ionisation_energy_eV": 3.75, "bare_electron_affinity_eV": 0.64}, "fit": "6 cells of NaHoS₂(0001) on 8 of RbErO₂(0001), with [1-100] along [1-210], in 81.3 Å² and 168 atoms; the film is strained by +0.6% and +0.6% in the plane and −0.4% along its normal", "values": {"valence_offset_eV": 0.58, "conduction_offset_eV": -1.4, "work_of_separation_J_per_m2": 1.21, "shortest_distance_across_A": 2.33, "interface_dipole_eV": 2.13, "alignment": "straddling (type I), with the lower conduction edge in NaHoS₂ and the higher valence edge in NaHoS₂"}, "standard_errors": {}, "definitions": {"valence_offset_eV": "The film's valence edge less the substrate's.", "conduction_offset_eV": "The film's conduction edge less the substrate's.", "work_of_separation_J_per_m2": "The energy to part the interface into two relaxed slabs, with the film still strained.", "shortest_distance_across_A": "The shortest distance between an atom of the substrate and one of the film.", "interface_dipole_eV": "How far joining raises the film's levels against the substrate's, from where a common vacuum level puts them."}, "search": ["the learned potential PET-MAD, with D3's dispersion, relaxed 32 placings, and has a work of separation of 1.24 J/m² for this one", "RbErO₂(0001) is made neutral by a partly filled outer plane, and ends, before relaxing and in 2 cells of its face, in Rb, O₂ at 2.1 Å", "NaHoS₂(0001) is made neutral by a partly filled outer plane, and ends, before relaxing and in 2 cells of its face, in Na, S₂ at 1.8 Å", "the potential has no spin, and was given Y in place of Er and Y in place of Ho"], "other_endings": [], "bonding": "shortest distance across 2.33 Å (Na–O, the film's atom first); contacts within 1.17 times their covalent radii and 0.7 Å of both atoms' shortest: Na–O 8.6 per nm² at 2.33–2.50 Å, S–Rb 13.5 per nm² at 3.03–3.42 Å", "structure": {"cell_A": [[-6.85, 0.0, 0.0], [0.0, -11.864, 0.0], [0.0, 0.0, 53.76]], "symbols": "Rb O O Er Er O O Rb Rb O O Er Er O O Rb Rb O O Er Er O O Rb Rb O O Er Er O O Rb Rb O O Er Er O O Rb Rb O O Er Er O O Rb Rb O O Er Er O O Rb Rb O O Er Er O O Rb Rb O O Er Er O O Rb Rb O O Er Er O O Rb Rb O O Er Er O O Rb Rb O O Er Er O O Rb Na S S Ho Ho S S Na Na S S Ho Ho S S Na Na S S Ho Ho S S Na Na S S Ho Ho S S Na Na S S Ho Ho S S Na Na S S Ho Ho S S Na Na S S Ho Ho S S Na Na S S Ho Ho S S Na Na S S Ho Ho S S Na", "substrate_atoms": 96, "positions_from_the_learned_potential_A": [[-5.26, -8.97, 7.39], [-6.81, -9.86, 9.34], [-3.49, -9.92, 9.24], [-3.42, -7.9, 10.34], [-5.15, -10.88, 10.49], [-5.12, -8.88, 11.62], [-0.04, -0.02, 11.57], [-3.42, -9.89, 13.68], [-6.85, -9.89, 13.68], [-5.14, -10.88, 15.78], [-3.42, -7.91, 15.78], [-6.85, -11.86, 16.91], [-5.14, -8.9, 16.91], [-3.42, -9.89, 18.04], [-6.85, -9.89, 18.04], [-3.42, -7.91, 20.14], [-5.14, -10.88, 20.14], [-5.13, -8.91, 22.24], [-1.72, -8.92, 22.21], [-6.84, -9.88, 23.37], [-3.43, -9.9, 23.41], [-3.36, -7.94, 24.51], [-5.18, -10.86, 24.6], [-4.99, -8.56, 26.55], [-0.13, -6.01, 7.39], [-1.67, -6.89, 9.34], [-5.2, -6.96, 9.24], [-5.13, -4.94, 10.34], [-0.01, -7.91, 10.49], [-6.83, -5.92, 11.62], [-1.75, -8.92, 11.57], [-5.14, -6.92, 13.68], [-1.71, -6.92, 13.68], [-0.0, -7.91, 15.78], [-5.14, -4.94, 15.78], [-1.71, -8.9, 16.91], [-6.85, -5.93, 16.91], [-5.14, -6.92, 18.04], [-1.71, -6.92, 18.04], [-5.14, -4.94, 20.14], [-6.85, -7.91, 20.14], [-6.83, -5.92, 22.23], [-3.44, -5.94, 22.19], [-1.72, -6.9, 23.36], [-5.12, -6.9, 23.4], [-5.15, -4.96, 24.5], [-0.04, -7.92, 24.54], [-0.1, -5.94, 26.56], [-3.55, -0.08, 7.39], [-5.1, -0.96, 9.34], [-1.78, -1.02, 9.24], [-1.71, -10.87, 10.34], [-3.44, -1.98, 10.49], [-3.4, -11.85, 11.62], [-5.18, -2.98, 11.57], [-1.71, -0.99, 13.68], [-5.14, -0.99, 13.68], [-3.42, -1.98, 15.78], [-1.71, -10.88, 15.78], [-5.14, -2.97, 16.91], [-3.42, -11.86, 16.91], [-1.71, -0.99, 18.04], [-5.14, -0.99, 18.04], [-1.71, -10.88, 20.14], [-3.42, -1.98, 20.14], [-3.42, -11.86, 22.29], [-0.01, -0.01, 22.27], [-5.14, -1.0, 23.45], [-1.72, -1.01, 23.46], [-1.69, -10.82, 24.65], [-3.43, -2.01, 24.5], [-3.49, -0.32, 26.64], [-1.84, -3.04, 7.39], [-3.38, -3.93, 9.34], [-0.07, -3.99, 9.24], [-6.84, -1.97, 10.34], [-1.73, -4.95, 10.49], [-1.69, -2.95, 11.62], [-3.46, -5.95, 11.57], [-6.85, -3.95, 13.68], [-3.42, -3.95, 13.68], [-1.71, -4.94, 15.78], [-0.0, -1.98, 15.78], [-3.42, -5.93, 16.91], [-1.71, -2.97, 16.91], [-6.85, -3.95, 18.04], [-3.42, -3.95, 18.04], [-6.85, -1.98, 20.14], [-1.71, -4.94, 20.14], [-1.69, -2.93, 22.25], [-5.17, -2.94, 22.25], [-3.43, -3.94, 23.36], [-6.85, -3.94, 23.47], [-0.0, -1.9, 24.72], [-1.71, -4.95, 24.48], [-3.46, -4.33, 26.63], [-0.1, -10.28, 46.37], [-2.34, -10.28, 44.96], [-5.79, -8.3, 45.02], [-4.61, -10.28, 43.5], [-1.23, -8.3, 43.44], [-0.04, -10.28, 41.96], [-3.51, -8.3, 41.96], [-5.77, -8.3, 40.19], [-2.34, -10.28, 40.19], [-1.2, -8.3, 38.42], [-4.63, -10.28, 38.42], [-3.49, -8.3, 36.92], [-0.06, -10.28, 36.92], [-5.77, -8.3, 35.43], [-2.34, -10.28, 35.43], [-4.63, -10.28, 33.66], [-1.2, -8.3, 33.66], [-0.08, -10.27, 31.88], [-3.46, -8.31, 31.85], [-2.31, -10.27, 30.3], [-5.77, -8.31, 30.39], [-4.64, -10.33, 28.96], [-1.18, -8.29, 28.74], [-0.02, -11.63, 26.07], [-0.1, -2.37, 46.37], [-2.34, -2.37, 44.96], [-5.79, -0.39, 45.02], [-4.61, -2.37, 43.5], [-1.23, -0.39, 43.44], [-0.04, -2.37, 41.96], [-3.51, -0.39, 41.96], [-5.77, -0.39, 40.19], [-2.34, -2.37, 40.19], [-1.2, -0.39, 38.42], [-4.63, -2.37, 38.42], [-3.49, -0.39, 36.92], [-0.06, -2.37, 36.92], [-5.77, -0.39, 35.43], [-2.34, -2.37, 35.43], [-4.63, -2.37, 33.66], [-1.2, -0.39, 33.66], [-0.08, -2.36, 31.91], [-3.46, -0.37, 31.87], [-2.35, -2.34, 30.37], [-5.77, -0.4, 30.41], [-4.68, -2.37, 28.86], [-1.13, -0.42, 28.76], [-0.05, -2.51, 27.02], [-0.1, -6.32, 46.37], [-2.34, -6.32, 44.96], [-5.79, -4.35, 45.02], [-4.61, -6.33, 43.5], [-1.23, -4.35, 43.44], [-0.04, -6.32, 41.96], [-3.51, -4.35, 41.96], [-5.77, -4.34, 40.19], [-2.34, -6.32, 40.19], [-1.2, -4.34, 38.42], [-4.63, -6.32, 38.42], [-3.49, -4.35, 36.92], [-0.06, -6.32, 36.92], [-5.77, -4.35, 35.43], [-2.34, -6.32, 35.43], [-4.63, -6.32, 33.66], [-1.2, -4.34, 33.66], [-0.08, -6.34, 31.88], [-3.46, -4.34, 31.88], [-2.34, -6.33, 30.33], [-5.76, -4.35, 30.42], [-4.64, -6.32, 28.9], [-1.19, -4.28, 28.91], [-1.73, -8.84, 25.99]], "relaxed_positions_A": [[-5.26, -8.97, 7.39], [-6.81, -9.86, 9.34], [-3.49, -9.92, 9.24], [-3.42, -7.9, 10.34], [-5.15, -10.88, 10.49], [-5.12, -8.88, 11.62], [-0.04, -0.02, 11.57], [-3.42, -9.89, 13.68], [-6.85, -9.89, 13.68], [-5.14, -10.88, 15.78], [-3.42, -7.91, 15.78], [-6.85, -11.86, 16.91], [-5.14, -8.9, 16.91], [-3.42, -9.89, 18.04], [-6.85, -9.89, 18.04], [-3.42, -7.91, 20.14], [-5.14, -10.88, 20.14], [-5.13, -8.91, 22.24], [-1.72, -8.92, 22.22], [-6.85, -9.87, 23.33], [-3.43, -9.89, 23.37], [-3.37, -7.93, 24.47], [-5.18, -10.86, 24.54], [-5.02, -8.59, 26.48], [-0.13, -6.01, 7.39], [-1.67, -6.89, 9.34], [-5.2, -6.96, 9.24], [-5.13, -4.94, 10.34], [-0.01, -7.91, 10.49], [-6.83, -5.92, 11.62], [-1.75, -8.92, 11.57], [-5.14, -6.92, 13.68], [-1.71, -6.92, 13.68], [0.0, -7.91, 15.78], [-5.14, -4.94, 15.78], [-1.71, -8.9, 16.91], [-6.85, -5.93, 16.91], [-5.14, -6.92, 18.04], [-1.71, -6.92, 18.04], [-5.14, -4.94, 20.14], [-6.85, -7.91, 20.14], [-6.84, -5.92, 22.24], [-3.44, -5.94, 22.21], [-1.73, -6.89, 23.34], [-5.13, -6.89, 23.37], [-5.15, -4.96, 24.45], [-0.05, -7.92, 24.49], [-0.09, -5.94, 26.49], [-3.55, -0.08, 7.39], [-5.1, -0.96, 9.34], [-1.78, -1.02, 9.24], [-1.71, -10.87, 10.34], [-3.44, -1.98, 10.49], [-3.4, -11.85, 11.62], [-5.18, -2.98, 11.57], [-1.71, -0.99, 13.68], [-5.14, -0.99, 13.68], [-3.42, -1.98, 15.78], [-1.71, -10.88, 15.78], [-5.14, -2.97, 16.91], [-3.42, -11.86, 16.91], [-1.71, -0.99, 18.04], [-5.14, -0.99, 18.04], [-1.71, -10.88, 20.14], [-3.42, -1.98, 20.14], [-3.42, -11.86, 22.29], [-0.01, -0.01, 22.27], [-5.14, -1.0, 23.42], [-1.72, -1.0, 23.42], [-1.69, -10.82, 24.59], [-3.43, -2.0, 24.44], [-3.48, -0.31, 26.57], [-1.84, -3.04, 7.39], [-3.38, -3.93, 9.34], [-0.07, -3.99, 9.24], [-6.84, -1.97, 10.34], [-1.73, -4.95, 10.49], [-1.69, -2.95, 11.62], [-3.46, -5.95, 11.57], [-6.85, -3.95, 13.68], [-3.42, -3.95, 13.68], [-1.71, -4.94, 15.78], [0.0, -1.98, 15.78], [-3.42, -5.93, 16.91], [-1.71, -2.97, 16.91], [-6.85, -3.95, 18.04], [-3.42, -3.95, 18.04], [-6.85, -1.98, 20.14], [-1.71, -4.94, 20.14], [-1.69, -2.93, 22.26], [-5.17, -2.94, 22.25], [-3.43, -3.94, 23.35], [-6.85, -3.94, 23.43], [-0.01, -1.9, 24.65], [-1.72, -4.95, 24.43], [-3.46, -4.34, 26.57], [-0.08, -10.29, 46.29], [-2.32, -10.29, 44.88], [-5.77, -8.31, 44.94], [-4.59, -10.29, 43.42], [-1.21, -8.31, 43.36], [-0.02, -10.29, 41.88], [-3.5, -8.31, 41.88], [-5.75, -8.31, 40.1], [-2.33, -10.29, 40.1], [-1.19, -8.31, 38.34], [-4.61, -10.29, 38.34], [-3.47, -8.31, 36.84], [-0.05, -10.29, 36.84], [-5.75, -8.31, 35.35], [-2.33, -10.29, 35.35], [-4.61, -10.29, 33.58], [-1.19, -8.31, 33.58], [-0.07, -10.29, 31.81], [-3.45, -8.32, 31.78], [-2.3, -10.28, 30.25], [-5.76, -8.32, 30.33], [-4.62, -10.34, 28.92], [-1.16, -8.31, 28.71], [-0.02, -11.65, 25.99], [-0.08, -2.38, 46.29], [-2.32, -2.38, 44.88], [-5.77, -0.4, 44.94], [-4.59, -2.38, 43.42], [-1.21, -0.4, 43.36], [-0.02, -2.38, 41.88], [-3.5, -0.4, 41.88], [-5.75, -0.4, 40.1], [-2.33, -2.38, 40.1], [-1.19, -0.4, 38.34], [-4.61, -2.38, 38.34], [-3.47, -0.4, 36.84], [-0.05, -2.38, 36.84], [-5.75, -0.4, 35.35], [-2.33, -2.38, 35.35], [-4.61, -2.38, 33.58], [-1.19, -0.4, 33.58], [-0.06, -2.38, 31.84], [-3.44, -0.39, 31.8], [-2.34, -2.36, 30.32], [-5.75, -0.41, 30.35], [-4.66, -2.38, 28.83], [-1.12, -0.43, 28.73], [-0.03, -2.52, 26.95], [-0.08, -6.33, 46.29], [-2.32, -6.33, 44.88], [-5.77, -4.36, 44.94], [-4.59, -6.34, 43.42], [-1.21, -4.36, 43.36], [-0.02, -6.33, 41.88], [-3.5, -4.36, 41.88], [-5.75, -4.36, 40.1], [-2.33, -6.33, 40.1], [-1.19, -4.36, 38.34], [-4.61, -6.33, 38.34], [-3.47, -4.36, 36.84], [-0.05, -6.33, 36.84], [-5.75, -4.36, 35.35], [-2.33, -6.34, 35.35], [-4.61, -6.33, 33.58], [-1.19, -4.36, 33.58], [-0.07, -6.35, 31.81], [-3.45, -4.36, 31.8], [-2.33, -6.35, 30.27], [-5.75, -4.36, 30.36], [-4.63, -6.33, 28.85], [-1.18, -4.29, 28.87], [-1.74, -8.83, 25.92]], "largest_force_eV_per_A": 0.021}, "notes_on_the_results": {"warnings": ["Alone, the slab of RbErO₂ has states deep in its gap, as a face that isn't fully reconstructed does. Its bare levels, the dipole and the work may therefore be far from a real surface's, and so may the line-up where the crystals hardly bond.", "NaHoS₂'s bare levels, and so the dipole, are those of its partly filled plane, and may be far from a real surface's. So may the line-up, where the crystals hardly bond.", "The joined cell has rearranged, moving an atom of Rb in RbErO₂ by 2.2 Å and an atom of Na in NaHoS₂ by 3.2 Å, and another search could end elsewhere.", "The crystals have begun to react or mix, and the values include that. These atoms have lost at least half of their shortest bonds to their own crystal, and are bonded to the other: 2 Na of NaHoS₂ (from S to O).", "Alone, the slab of NaHoS₂ has rearranged, moving an atom of Na by 3.9 Å. Its bare levels are that slab's, and the work is measured against it."]}, "run_times": ["structure search with the learned potential PET-MAD and D3 (168 atoms): 350 s on 16 vCPUs (AMD EPYC).", "r²SCAN+rVV10 potentials and edges of a bulk crystal in our DFT code, 2 runs (4 atoms): 4 to 5 s each on 16 vCPUs (AMD EPYC).", "HSE06 band edges of a bulk crystal in our DFT code, 2 runs (4 atoms): 23 to 30 s each on 16 vCPUs (Intel Xeon).", "r²SCAN+rVV10 relaxation of a slab in our DFT code, 3 runs (72 to 168 atoms): 52 to 536 s each on 16 vCPUs (AMD EPYC, Intel Xeon).", "r²SCAN+rVV10 single point of a slab in our DFT code, 3 runs (72 to 168 atoms): 28 to 325 s each on 16 vCPUs (AMD EPYC, Intel Xeon)."]}